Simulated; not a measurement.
{"formula": "Tl5CmS4", "space_group": "C2/m", "property": "altermagnetism and spin splitting", "method": {"name": "r²SCAN+rVV10", "program": "dft", "known_error": "Its classing of a given order agreed with a second analysis for all 137 antiferromagnets in our tests, so it is as sure as the calculated order and structure."}, "notes": ["The values leave out spin–orbit coupling.", "The remaining notes are on the crystal's structure and ground state.", "Nearly all the compounds of Cm from which the hull is built are copies of like elements' compounds, so a missing competing phase is likelier than usual.", "Without spin–orbit coupling, a narrow gap in r²SCAN+rVV10 of a compound of Sb, Te, Hg or Tl can be too wide as well as too narrow.", "With spin–orbit coupling a gap in r²SCAN+rVV10 is usually too narrow, so it needn't be nearer the real one than the gap without.", "r²SCAN+rVV10 can choose the wrong magnetic order, or give one to a crystal that really has none."], "values": {"is_altermagnet": false, "largest_spin_moment_within_a_sphere_μB": 6.68}, "structure": {"cell": {"a": 18.046, "b": 4.113, "c": 8.326, "beta": 111.96}, "sites": [["Tl", "2a", 0, 0, 0], ["Tl", "4i", 0.3029, 0, 0.1913], ["Tl", "4i", 0.346, 0, 0.7086], ["Cm", "2c", 0, 0, 0.5], ["S", "4i", 0.1607, 0, 0.5368], ["S", "4i", 0.4669, 0, 0.2544]], "relaxed_in": "r²SCAN+rVV10", "starting_structure": "a guess, made by putting other elements into another crystal's structure, with its cell estimated from like compounds, by learned potentials and a fit to DFT's volumes"}, "ground_state": {"method": "r²SCAN+rVV10", "program": "dft", "energy_above_hull_meV_per_atom": 17, "magnetic_order": "antiferromagnetic"}, "notes_on_the_results": {"notes": ["In the calculated order, spins are opposed in all of the Cm–Cm pairs at 4.11 Å. The real crystal's pattern can be another.", "It isn't an altermagnet, since a translation takes one spin's atoms to the other's, which makes the two spins' bands the same at every k-point. None of the orders that were searched is one."]}}